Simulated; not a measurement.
{"material": "P6₃/mmc Er(10-10) on Fd-3m Si(100)", "family": "metals on semiconductors and insulators", "design": {"substrate": "Si", "film": "Er", "fit": 1}, "method": "One abrupt interface between two stoichiometric slabs in vacuum, at 0 K, with the film strained to the substrate. Each crystal was relaxed beforehand in r²SCAN+rVV10 in VASP. The learned potential PET-MAD ranked its faces and endings, and with D3 chose the arrangement, and but for a ferromagnet set the film's thinning and inner displacements and each slab's far face, which DFT holds as they are. r²SCAN+rVV10 in our DFT code (PAW, 480 eV, dipole correction) relaxed up to 6 Å on each side of the interface, and the same atoms of each slab alone, for up to three pairs of endings. The values are those of the pair with the highest work of separation less what its two cuts cost in the potential. Band edges are those of the unstrained bulk crystals in HSE06, plus any spin–orbit shift from r²SCAN in VASP, lined up by the atoms' potentials in each slab's middle, and followed to the interface along any field there.", "check_against_measurements": {"summary": "The barriers were compared with published measurements on 249 pairs, whatever face was measured and with a pair's two barriers related by its measured gap, and were 0.45 eV off for electrons and 0.53 for holes (root mean square), with the largest misses on wide gaps. Their differences between two substrates under one metal beat predicting none, though for electrons only narrowly without the gaps of over 5 eV, but those between two metals on one substrate didn't: they were 0.44 eV off against 0.38, though 70% of those measured at 0.2 eV or more had the right sign. The works were compared with those of 62 pairs, mostly from liquid drops on ceramics or glass and then raised by 28% (the median by which the solid metals' calculated surface energies exceed their liquids' measured surface tensions), and were 0.76 J/m² too high on average, most of all on nitrides, SiC and diamond, and their differences were worse than predicting none (1.04 against 0.54 J/m²). The dipole is unchecked. Where two metals' barriers were calculated to differ by 0.65 eV or more, the measured difference was typically a third of that, so a ranking of metals is the calculation's, and may not hold in real contacts. The 25 electron barriers that were calculated at 0.6 eV or less, with 1.5 eV or more for holes, were 0.5 eV too low on average. About a fifth of the library was added after this comparison: most of its magnets, ordered alloys and semimetals, every crystal of over 24 atoms, and those with Pr, Nd or a noble gas. Eleven electron barriers with those metals, seven of them Cr's, were then 0.77 eV off, or 0.43 without Cr on BN, which was 2.2 eV too low. Three more were stopped unfinished.", "properties": {"electron barrier": {"bar": "missed, with an error in a change of substrate of 0.63 eV, against a bar of 0.40 and 1.31 for predicting no change", "least_change_taken_as_resolved": "0.65 eV"}, "hole barrier": {"bar": "missed, with an error in a change of substrate of 0.80 eV, against a bar of 0.40 and 1.71 for predicting no change", "least_change_taken_as_resolved": "0.8 eV"}}, "failed": {"a barrier's change between two metals on one substrate": "an error of 0.44 eV, against a bar of 0.40 and 0.38 for predicting no change", "work of separation": "an error in a change of 1.04 J/m², against a bar of 0.45 and 0.54 for predicting no change"}}, "warnings": ["The 4f electrons of Er are held in the core, as for a trivalent atom.", "Nothing tests whether the two crystals would react, or whether this interface could be grown. Other faces, endings or oxygen contents can give very different values."], "caution": "Some of these results are doubtful; see the notes after them.", "substrate": {"formula": "Si", "space_group": "Fd-3m", "lattice_lengths_A": [5.431, 5.431, 5.431], "face": "(100)", "cells_in_the_ending": 1, "outer_planes_before_relaxing": "Si, Si at 1.4 Å, Si at 2.7 Å", "hse06_gap_eV": 1.12, "spin_orbit_coupling_included": false, "bare_ionisation_energy_eV": 5.29, "bare_electron_affinity_eV": 4.17}, "film": {"formula": "Er", "space_group": "P6_3/mmc", "lattice_lengths_A": [3.568, 3.568, 5.516], "face": "(10-10)", "cells_in_the_ending": 1, "outer_planes_before_relaxing": "Er, Er at 1.0 Å", "bare_work_function_eV": 3.55}, "fit": "3 cells of Er(10-10) on 4 of Si(100), with [0001] along [001], in 59.0 Å² and 100 atoms; the film is strained by +1.5% and −1.6% in the plane and +0.0% along its normal", "values": {"electron_barrier_eV": 0.24, "hole_barrier_eV": 0.88, "work_of_separation_J_per_m2": 2.93, "shortest_distance_across_A": 2.74, "interface_dipole_eV": -0.86}, "standard_errors": {}, "definitions": {"electron_barrier_eV": "The substrate's conduction edge less the Fermi level.", "hole_barrier_eV": "The Fermi level less the substrate's valence edge.", "work_of_separation_J_per_m2": "The energy to part the interface into two relaxed slabs, with the film still strained.", "shortest_distance_across_A": "The shortest distance between an atom of the substrate and one of the film.", "interface_dipole_eV": "How far joining raises the film's levels against the substrate's, from where a common vacuum level puts them."}, "search": ["the learned potential PET-MAD, with D3's dispersion, relaxed 32 placings, and has a work of separation of 3.11 J/m² for this one", "Si ends, before relaxing and in one cell of its face, in Si, Si at 1.4 Å, Si at 2.7 Å", "Er ends, before relaxing and in one cell of its face, in Er, Er at 1.0 Å", "the potential has no spin, and was given Y in place of Er"], "other_endings": [], "bonding": "shortest distance across 2.74 Å (Er–Si, the film's atom first); contacts within 1.17 times their covalent radii and 0.7 Å of both atoms' shortest: Er–Si 44.1 per nm² at 2.74–3.42 Å", "structure": {"cell_A": [[3.84, 3.84, 0.0], [-7.681, 7.681, 0.0], [0.0, 0.0, 50.4]], "symbols": "Si Si Si Si Si Si Si Si Si Si Si Si Si Si Si Si Si H H Si Si Si Si Si Si Si Si Si Si Si Si Si Si Si Si Si H H Si Si Si Si Si Si Si Si Si Si Si Si Si Si Si Si Si H H Si Si Si Si Si Si Si Si Si Si Si Si Si Si Si Si Si H H Er Er Er Er Er Er Er Er Er Er Er Er Er Er Er Er Er Er Er Er Er Er Er Er", "substrate_atoms": 76, "positions_from_the_learned_potential_A": [[-1.92, 6.06, 9.03], [-3.84, 5.74, 10.32], [0.0, 7.66, 11.68], [-1.92, 3.84, 13.03], [-1.92, 5.76, 14.39], [-3.84, 5.76, 15.75], [-3.84, 3.84, 17.1], [-1.92, 3.84, 18.46], [-1.92, 5.76, 19.82], [-3.84, 5.76, 21.18], [-3.84, 3.84, 22.54], [-1.92, 3.84, 23.89], [-1.92, 5.76, 25.25], [-3.87, 5.78, 26.62], [-0.05, 7.64, 27.89], [-1.95, 3.94, 29.17], [-2.36, 5.74, 30.66], [-1.93, 7.53, 8.81], [-1.92, 5.5, 7.66], [-5.76, 6.06, 9.03], [-3.84, 9.58, 10.32], [-3.84, 7.66, 11.68], [-1.92, 7.68, 13.03], [-5.76, 5.76, 14.39], [-3.84, 9.6, 15.75], [-3.84, 7.68, 17.1], [-1.92, 7.68, 18.46], [-5.76, 5.76, 19.82], [-3.84, 9.6, 21.18], [-3.84, 7.68, 22.54], [-1.92, 7.68, 23.89], [-5.76, 5.76, 25.25], [-3.83, 9.6, 26.59], [-3.91, 7.72, 27.97], [-1.95, 7.58, 29.25], [-4.68, 6.46, 31.14], [-5.77, 7.53, 8.81], [-1.92, 9.34, 7.66], [1.92, 2.22, 9.03], [-0.0, 1.9, 10.32], [-3.84, 11.5, 11.68], [-5.76, 7.68, 13.03], [-5.76, 9.6, 14.39], [0.0, 1.92, 15.75], [0.0, 0.0, 17.1], [-5.76, 7.68, 18.46], [-5.76, 9.6, 19.82], [0.0, 1.92, 21.18], [-7.68, 7.68, 22.54], [-5.76, 7.68, 23.89], [-5.76, 9.6, 25.25], [0.01, 1.9, 26.66], [-3.85, 11.44, 28.03], [-5.8, 7.8, 29.49], [0.93, 2.04, 30.83], [1.91, 3.69, 8.81], [-5.76, 9.34, 7.66], [-1.92, 2.22, 9.03], [-0.0, 5.74, 10.32], [0.0, 3.82, 11.68], [1.92, 3.84, 13.03], [1.92, 5.76, 14.39], [0.0, 5.76, 15.75], [0.0, 3.84, 17.1], [1.92, 3.84, 18.46], [-1.92, 1.92, 19.82], [0.0, 5.76, 21.18], [0.0, 3.84, 22.54], [1.92, 3.84, 23.89], [1.92, 5.76, 25.25], [0.01, 5.75, 26.55], [0.04, 3.9, 27.94], [1.91, 3.85, 29.42], [-1.44, 2.08, 30.42], [-1.93, 3.69, 8.81], [1.92, 5.5, 7.66], [0.47, 2.35, 42.74], [-4.01, 10.67, 41.62], [-0.81, 3.63, 39.63], [2.39, 4.27, 38.55], [0.43, 2.32, 36.21], [-4.04, 10.51, 35.35], [-0.86, 3.66, 32.96], [2.31, 4.05, 32.43], [-2.09, 4.91, 42.74], [1.11, 5.55, 41.62], [-3.37, 6.19, 39.63], [-0.17, 6.83, 38.55], [-2.05, 4.92, 36.48], [0.99, 5.67, 35.2], [-3.1, 6.32, 33.44], [-0.12, 7.29, 31.51], [-4.65, 7.47, 42.74], [-1.45, 8.11, 41.62], [-5.93, 8.75, 39.63], [-2.73, 9.39, 38.55], [-4.66, 7.47, 36.53], [-1.36, 8.23, 35.41], [-5.87, 8.26, 33.21], [-3.6, 9.38, 30.71]], "relaxed_positions_A": [[-1.92, 6.06, 9.03], [-3.84, 5.74, 10.32], [0.0, 7.66, 11.68], [-1.92, 3.84, 13.03], [-1.92, 5.76, 14.39], [-3.84, 5.76, 15.75], [-3.84, 3.84, 17.1], [-1.92, 3.84, 18.46], [-1.92, 5.76, 19.82], [-3.84, 5.76, 21.18], [-3.84, 3.84, 22.54], [-1.92, 3.84, 23.89], [-1.92, 5.76, 25.25], [-3.87, 5.79, 26.64], [-0.05, 7.64, 27.9], [-1.96, 3.95, 29.18], [-2.35, 5.73, 30.67], [-1.93, 7.53, 8.81], [-1.92, 5.5, 7.66], [-5.76, 6.06, 9.03], [-3.84, 9.58, 10.32], [-3.84, 7.66, 11.68], [-1.92, 7.68, 13.03], [-5.76, 5.76, 14.39], [-3.84, 9.6, 15.75], [-3.84, 7.68, 17.1], [-1.92, 7.68, 18.46], [-5.76, 5.76, 19.82], [-3.84, 9.6, 21.18], [-3.84, 7.68, 22.54], [-1.92, 7.68, 23.89], [-5.76, 5.76, 25.25], [-3.83, 9.6, 26.6], [-3.91, 7.73, 28.01], [-1.93, 7.63, 29.29], [-4.7, 6.35, 31.09], [-5.77, 7.53, 8.81], [-1.92, 9.34, 7.66], [1.92, 2.22, 9.03], [-0.0, 1.9, 10.32], [-3.84, 11.5, 11.68], [-5.76, 7.68, 13.03], [-5.76, 9.6, 14.39], [0.0, 1.92, 15.75], [0.0, 0.0, 17.1], [-5.76, 7.68, 18.46], [-5.76, 9.6, 19.82], [0.0, 1.92, 21.18], [-7.68, 7.68, 22.54], [-5.76, 7.68, 23.89], [-5.76, 9.6, 25.25], [0.01, 1.91, 26.65], [-3.85, 11.47, 28.03], [-5.84, 7.81, 29.57], [0.92, 2.05, 30.88], [1.91, 3.69, 8.81], [-5.76, 9.34, 7.66], [-1.92, 2.22, 9.03], [-0.0, 5.74, 10.32], [0.0, 3.82, 11.68], [1.92, 3.84, 13.03], [1.92, 5.76, 14.39], [0.0, 5.76, 15.75], [0.0, 3.84, 17.1], [1.92, 3.84, 18.46], [-1.92, 1.92, 19.82], [0.0, 5.76, 21.18], [0.0, 3.84, 22.54], [1.92, 3.84, 23.89], [1.92, 5.76, 25.25], [0.01, 5.74, 26.56], [0.06, 3.88, 27.97], [1.91, 3.82, 29.45], [-1.44, 2.07, 30.41], [-1.93, 3.69, 8.81], [1.92, 5.5, 7.66], [0.47, 2.34, 42.46], [-4.02, 10.66, 41.33], [-0.81, 3.61, 39.35], [2.39, 4.25, 38.26], [0.44, 2.28, 36.02], [-4.04, 10.48, 35.24], [-0.86, 3.65, 32.93], [2.31, 4.06, 32.42], [-2.09, 4.9, 42.46], [1.1, 5.54, 41.33], [-3.37, 6.18, 39.35], [-0.17, 6.81, 38.26], [-2.04, 4.89, 36.28], [0.98, 5.64, 35.08], [-3.14, 6.3, 33.38], [-0.09, 7.23, 31.53], [-4.65, 7.46, 42.46], [-1.46, 8.1, 41.33], [-5.94, 8.74, 39.35], [-2.73, 9.37, 38.26], [-4.63, 7.43, 36.33], [-1.35, 8.21, 35.29], [-5.84, 8.23, 33.12], [-3.64, 9.38, 30.72]], "largest_force_eV_per_A": 0.035}, "notes_on_the_results": {"known_limit": "Against measurements of liquid metals on crystals with a gap, this method's works of separation did worse than predicting no change. They are those of ideal, clean faces, and can be many times the measured ones, above all on diamond, SiC and nitrides. Where our DFT code holds a lanthanide's 4f shell in the core, it uses pslibrary's PAW files with an added f projector. That projector was set by agreement with VASP, so a repeat in VASP isn't wholly independent. Our DFT code often warns that a k-mesh, which is shifted off Γ, lacks the crystal's symmetry. For 107 bulk crystals with that warning, the HSE06 gaps were within 0.1 eV of VASP's. Its effect on the slabs is untested. A slab of diamond, Si, Ge or a Si–Ge alloy has its far face, away from the interface, capped with hydrogen, which the counts of atoms include.", "warnings": ["Alone, the slab of Si has states deep in its gap, as a face that isn't fully reconstructed does. Its bare levels, the dipole and the work may therefore be far from a real surface's.", "The interface has rearranged, moving an atom of Si in Si by 1.3 Å and an atom of Er in Er by 1.5 Å. The work includes that, and another search could end elsewhere."]}, "run_times": ["structure search with the learned potential PET-MAD and D3 (100 atoms): 309 s on 16 vCPUs (AMD EPYC).", "r²SCAN+rVV10 potentials and edges of a bulk crystal in our DFT code (2 atoms): 5 s on 16 vCPUs (Intel Xeon).", "HSE06 band edges of a bulk crystal in our DFT code (2 atoms): 6 s on 16 vCPUs (Intel Xeon).", "r²SCAN+rVV10 relaxation of a slab in our DFT code, 3 runs (24 to 100 atoms): 48 to 345 s each on 16 vCPUs (AMD EPYC, Intel Xeon).", "r²SCAN+rVV10 single point of a slab in our DFT code, 3 runs (24 to 100 atoms): 32 to 178 s each on 16 vCPUs (AMD EPYC, Intel Xeon)."]}